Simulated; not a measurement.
{"material": "I-42d AgInS₂(110) on Fm-3m KH(110)", "family": "junctions of semiconductors and insulators", "design": {"substrate": "KH", "film": "AgInS2", "fit": 1}, "method": "One abrupt interface between two stoichiometric slabs in vacuum, at 0 K, with the film strained to the substrate. Indices are on the axes of each space group's standard setting. Each crystal was relaxed beforehand in r²SCAN+rVV10 in VASP. The learned potential PET-MAD ranked its faces and endings, and with D3 chose the arrangement, and but for magnetic metals and some other magnets set the film's thinning and inner displacements and each slab's far face, which DFT holds as they are. r²SCAN+rVV10 in our DFT code (PAW, 480 eV, dipole correction) relaxed up to 6 Å on each side of the interface, and the same atoms of each slab alone, for up to three pairs of endings. The values are those of the pair with the highest work of separation less the cost of its two cuts, which is the potential's less what the bare slabs gain in DFT. Band edges are those of the unstrained bulk crystals in HSE06, plus any spin–orbit shift from r²SCAN in VASP, lined up by the atoms' potentials in each slab's middle, and followed to the interface along any field there.", "check_against_measurements": {"summary": "The valence offsets were compared with published measurements on 103 pairs, whatever face was measured, and the conduction offsets on 40, many of them derived from measured gaps. They were 0.91 and 0.93 eV off (root mean square). Half of the valence offsets were within 0.38 eV, but 19 missed by over 1 eV, and the worst by 3.9 eV. Sorted afterwards, those with a face that is said to be made neutral by a partly filled plane, or with a warning of a field, did no better than predicting no change, and those with a gap of over 6 eV were about 1.2 eV off. The work and the dipole are unchecked. About a fifth of the library was added after this comparison: most of its magnets, ordered alloys and semimetals, every crystal of over 24 atoms, and those with Pr, Nd or a noble gas.", "properties": {"valence offset": {"bar": "missed, with a mean error in a change of 0.92 eV, against a bar of 0.35 and 1.76 for predicting no change", "least_change_taken_as_resolved": "0.95 eV"}, "conduction offset": {"bar": "missed, with a mean error in a change of 0.70 eV, against a bar of 0.35 and 1.42 for predicting no change", "least_change_taken_as_resolved": "0.95 eV"}}}, "known_limit": "Our DFT code often warns that a k-mesh, which is shifted off Γ, lacks the crystal's symmetry. For 107 bulk crystals with that warning, the HSE06 gaps were within 0.1 eV of VASP's. Its effect on the slabs is untested.", "warnings": ["Nothing tests how far the two crystals would react in time, or whether this interface could be grown. Other faces, endings or oxygen contents can give very different values."], "substrate": {"formula": "KH", "space_group": "Fm-3m", "lattice_lengths_A": [5.623, 5.623, 5.623], "face": "(110)", "cells_in_the_ending": 1, "outer_planes_before_relaxing": "KH, KH at 2.0 Å", "on_the_relaxed_bare_face": "each element's outermost atom lies at a depth of 0.0 Å for K and 0.1 Å for H", "hse06_gap_eV": 4.51, "r2scan_rvv10_gap_without_spin_orbit_coupling_eV": 3.82, "spin_orbit_coupling_included": false, "bare_ionisation_energy_eV": 4.4, "bare_electron_affinity_eV": -0.11}, "film": {"formula": "AgInS2", "space_group": "I-42d", "lattice_lengths_A": [5.877, 5.877, 11.228], "face": "(110)", "cells_in_the_ending": 1, "outer_planes_before_relaxing": "AgInS₂, AgInS₂ at 2.1 Å", "on_the_relaxed_bare_face": "each element's outermost atom lies at a depth of 0.0 Å for S, 1.0 Å for In and 1.2 Å for Ag", "note": "The lattice lengths are the unstrained crystal's, and the bare levels the strained film's.", "hse06_gap_eV": 1.45, "r2scan_rvv10_gap_without_spin_orbit_coupling_eV": 0.78, "spin_orbit_coupling_included": true, "bare_ionisation_energy_eV": 6.38, "bare_electron_affinity_eV": 4.92}, "fit": "1 cell of AgInS₂(110) on 2 of KH(110), with [1-1-1] along [1-1-2], in 44.7 Å² and 84 atoms; the film is strained by +0.2% and −4.3% in the plane and +2.0% along its normal", "values": {"valence_offset_eV": 1.44, "conduction_offset_eV": -1.62, "work_of_separation_J_per_m2": 1.15, "shortest_distance_across_A": 1.78, "interface_dipole_eV": 3.41, "alignment": "straddling (type I), with the lower conduction edge in AgInS₂ and the higher valence edge in AgInS₂"}, "standard_errors": {}, "definitions": {"valence_offset_eV": "The film's valence edge less the substrate's.", "conduction_offset_eV": "The film's conduction edge less the substrate's.", "work_of_separation_J_per_m2": "The energy to part the interface into two relaxed slabs, with the film still strained.", "shortest_distance_across_A": "The shortest distance between an atom of the substrate and one of the film.", "interface_dipole_eV": "How far joining raises the film's levels against the substrate's, from where a common vacuum level puts them."}, "search": ["the learned potential PET-MAD, with D3's dispersion, relaxed 32 placings, and has a work of separation of 1.20 J/m² for this one", "KH ends, before relaxing and in one cell of its face, in KH, KH at 2.0 Å", "AgInS₂ ends, before relaxing and in one cell of its face, in AgInS₂, AgInS₂ at 2.1 Å"], "other_endings": [], "bonding": "shortest distance across 1.78 Å (Ag–H, the film's atom first); contacts within 1.17 times their covalent radii and 0.7 Å of both atoms' shortest: Ag–H 2.2 per nm² at 1.78 Å, In–H 2.2 per nm² at 1.83 Å, S–K 8.9 per nm² at 2.97–3.10 Å", "structure": {"cell_A": [[3.976, 5.623, 0.0], [-3.976, 5.623, 0.0], [0.0, 0.0, 56.0]], "symbols": "K H K H K H K H K H K H K H K H K H K H K H K H K H K H K H K H K H K H K H K H S Ag In S S Ag In S S Ag In S S Ag In S S Ag In S S Ag In S S Ag In S S Ag In S S Ag In S S Ag In S S Ag In S", "substrate_atoms": 40, "positions_from_the_learned_potential_A": [[-1.99, 8.44, 7.43], [-1.98, 5.62, 7.57], [-3.97, 5.63, 9.4], [-0.01, 2.81, 9.31], [1.97, 2.81, 11.37], [-1.99, 5.62, 11.43], [-0.0, 5.62, 13.36], [-0.0, 2.81, 13.36], [1.99, 2.81, 15.35], [-1.99, 5.62, 15.35], [-0.0, 0.0, 17.34], [-0.0, 8.44, 17.34], [1.99, 2.81, 19.32], [-1.99, 5.62, 19.32], [0.01, 0.01, 21.23], [0.01, 2.82, 21.36], [-1.97, 8.44, 23.43], [-1.98, 5.67, 23.1], [0.02, 0.24, 24.99], [-0.13, 3.09, 25.0], [-1.99, 2.81, 7.43], [1.99, 5.62, 7.57], [0.01, 5.63, 9.4], [-0.01, 8.44, 9.31], [1.97, 8.43, 11.37], [1.99, 5.62, 11.43], [3.98, 5.62, 13.36], [0.0, 8.44, 13.36], [-1.99, 2.81, 15.35], [1.99, 5.62, 15.35], [-0.0, 5.62, 17.34], [-0.0, 2.81, 17.34], [1.99, 8.44, 19.32], [1.99, 5.62, 19.32], [0.01, 5.62, 21.24], [-0.02, 8.44, 21.37], [-2.01, 2.86, 23.27], [2.01, 5.66, 23.14], [0.03, 5.58, 24.99], [0.25, 9.05, 25.34], [-1.95, 6.85, 48.57], [-0.13, 7.99, 47.43], [0.13, 2.19, 47.54], [2.0, 6.72, 48.04], [-0.11, 4.04, 45.97], [-1.97, 5.87, 46.26], [1.91, 5.42, 45.96], [0.07, 9.81, 45.8], [1.99, 6.83, 43.92], [0.03, 2.73, 43.79], [0.05, 8.32, 43.83], [-1.92, 6.83, 43.85], [0.04, 9.68, 41.78], [2.01, 5.6, 41.74], [-1.97, 5.53, 41.73], [0.0, 4.07, 41.67], [-1.99, 6.88, 39.66], [0.02, 8.41, 39.6], [0.02, 2.72, 39.61], [2.03, 6.86, 39.56], [0.04, 4.05, 37.54], [-1.96, 5.6, 37.5], [2.0, 5.53, 37.49], [0.0, 9.69, 37.43], [1.99, 6.88, 35.42], [0.02, 2.79, 35.36], [0.02, 8.34, 35.37], [-1.95, 6.86, 35.32], [0.04, 9.68, 33.3], [2.01, 5.6, 33.26], [-1.97, 5.53, 33.25], [0.0, 4.07, 33.19], [-2.0, 6.92, 31.21], [-0.04, 8.51, 31.05], [-0.03, 2.71, 31.13], [1.96, 6.9, 31.11], [0.04, 4.04, 29.03], [-1.75, 5.86, 28.97], [2.01, 5.5, 29.1], [0.16, 9.87, 28.97], [1.99, 6.83, 27.04], [0.01, 2.9, 26.77], [0.06, 8.39, 27.03], [-1.89, 7.0, 26.79]], "relaxed_positions_A": [[-1.99, 8.44, 7.43], [-1.98, 5.62, 7.57], [-3.97, 5.63, 9.4], [-0.01, 2.81, 9.31], [1.97, 2.81, 11.37], [-1.99, 5.62, 11.43], [0.0, 5.62, 13.36], [0.0, 2.81, 13.36], [1.99, 2.81, 15.35], [-1.99, 5.62, 15.35], [0.0, 0.0, 17.34], [0.0, 8.44, 17.34], [1.99, 2.81, 19.32], [-1.99, 5.62, 19.32], [0.0, 0.02, 21.23], [0.01, 2.83, 21.33], [-1.96, 8.45, 23.45], [-1.99, 5.68, 23.09], [0.02, 0.25, 24.98], [-0.13, 3.11, 25.0], [-1.99, 2.81, 7.43], [1.99, 5.62, 7.57], [0.01, 5.63, 9.4], [-0.01, 8.44, 9.31], [1.97, 8.43, 11.37], [1.99, 5.62, 11.43], [3.98, 5.62, 13.36], [0.0, 8.44, 13.36], [-1.99, 2.81, 15.35], [1.99, 5.62, 15.35], [0.0, 5.62, 17.34], [0.0, 2.81, 17.34], [1.99, 8.44, 19.32], [1.99, 5.62, 19.32], [0.01, 5.62, 21.24], [-0.01, 8.45, 21.36], [-2.01, 2.88, 23.26], [2.01, 5.67, 23.13], [0.04, 5.61, 24.98], [0.25, 9.03, 25.38], [-1.96, 6.84, 48.59], [-0.14, 7.98, 47.45], [0.12, 2.17, 47.57], [1.98, 6.71, 48.06], [-0.12, 4.02, 45.99], [-1.98, 5.85, 46.28], [1.9, 5.41, 45.99], [0.05, 9.8, 45.82], [1.97, 6.81, 43.94], [0.02, 2.72, 43.81], [0.03, 8.31, 43.85], [-1.93, 6.82, 43.87], [0.03, 9.66, 41.8], [2.0, 5.59, 41.76], [-1.98, 5.52, 41.75], [-0.01, 4.05, 41.7], [-2.0, 6.86, 39.69], [0.01, 8.4, 39.62], [0.0, 2.7, 39.63], [2.02, 6.85, 39.58], [0.03, 4.04, 37.56], [-1.98, 5.59, 37.52], [1.99, 5.52, 37.51], [-0.01, 9.68, 37.46], [1.98, 6.86, 35.45], [0.01, 2.78, 35.38], [0.0, 8.33, 35.39], [-1.96, 6.85, 35.34], [0.03, 9.66, 33.32], [2.0, 5.59, 33.28], [-1.98, 5.52, 33.27], [-0.01, 4.05, 33.22], [-2.0, 6.91, 31.25], [-0.03, 8.48, 31.07], [-0.03, 2.71, 31.14], [1.96, 6.88, 31.14], [0.04, 4.02, 29.04], [-1.76, 5.84, 29.01], [2.01, 5.49, 29.12], [0.15, 9.85, 29.0], [1.99, 6.83, 27.06], [0.02, 2.92, 26.77], [0.05, 8.36, 27.07], [-1.9, 6.97, 26.83]], "largest_force_eV_per_A": 0.018}, "run_times": ["structure search with the learned potential PET-MAD and D3 (84 atoms): 121 s on 16 vCPUs (AMD EPYC).", "r²SCAN+rVV10 potentials and edges of a bulk crystal in our DFT code, 2 runs (2 to 8 atoms): 6 to 7 s each on 16 vCPUs (AMD EPYC, Intel Xeon).", "HSE06 band edges of a bulk crystal in our DFT code, 2 runs (2 to 8 atoms): 4 to 20 s each on 16 vCPUs (AMD EPYC).", "r²SCAN+rVV10 relaxation of a slab in our DFT code, 3 runs (40 to 84 atoms): 37 to 124 s each on 16 vCPUs (Intel Xeon).", "r²SCAN+rVV10 single point of a slab in our DFT code, 3 runs (40 to 84 atoms): 30 to 84 s each on 16 vCPUs (Intel Xeon)."]}